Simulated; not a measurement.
{"step": "OH* → H* + O*", "face": "NbSi₂(10-12)", "method": "r²SCAN+rVV10 single points in two plane-wave PAW programs, our DFT code and VASP 6.6.1 (at 600 eV, mostly on its GW or hard potentials, with real-space projectors and from a rough start in RPBE), on a saddle and the minima on its two sides, as rev-vdW-DF2 made them from a learned potential's path. They share the slab of 87 atoms, the k-mesh and the smearing. Both values are without spin, so that they can be compared. rev-vdW-DF2 found no moment at the saddle, though r²SCAN may have a lower, magnetic state. The minima needn't be the lowest states of the reactants and products, and a star marks what is adsorbed. This tests the programs, and says nothing of the functional's own error.", "bonded": {"before": "O to 1 Nb and 1 Si", "top": "O to 1 Nb and 1 Si", "after": "O to 1 Nb and 1 Si; H to 1 Nb and 1 Si"}, "top_above_the_minimum_before_it_eV": {"our DFT code": 0.934, "VASP": 0.929, "difference": "0.005 eV, 0.5% of their mean size"}, "top_above_the_minimum_after_it_eV": {"our DFT code": 0.939, "VASP": 0.938, "difference": "0.001 eV, 0.1% of their mean size"}, "run_times": ["r²SCAN+rVV10 single point on a slab in our DFT code, with a search for lower electronic states, 3 runs (89 atoms): 108 to 255 s each on 16 vCPUs (AMD EPYC, Intel Xeon)."]}